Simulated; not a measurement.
{"film": "amorphous InGaZnO₄ of low density (5.24 g/cm³)", "defect": "an added N₂ molecule", "series": "N₂ molecules in amorphous InGaZnO₄ of low density (5.24 g/cm³), from site to site", "method": "Plane-wave PAW DFT in our DFT code, at the one k-point (¼, ¼, ¼) and at the film's own fixed lattice. r²SCAN found the structures, with the middle of a smooth cutoff at 330 eV in the searches and then at 540 eV. HSE06, DD-PBE0 and HISS are single points at those structures, at 510 eV. DD-PBE0 has 1/ε∞ = 0.307 of exact exchange, by the film's calculated ε∞, and HISS is a double range-separated hybrid. An even number of electrons was relaxed without spin, and then tested for a lower magnetic state in r²SCAN, but not in the hybrids. \"HSE06, relaxed\" is no single point, but has each structure converged again in HSE06. At each charge DFT relaxed starting structures about the site. Where a first round of those gave a form of the wanted sort, with an even number of electrons, a learned potential proposed more. The lowest form of that sort was taken, which needn't be the lowest in the cell. Where hops were searched, it then settled, step by step, into any lower minimum that it reaches with its charge kept, either over less than 0.2 eV or, if that minimum is no hop away, by a way no higher than its lowest hop. The film wasn't annealed about it. Only whole, neutral N₂ was searched. The first starts lay within about 3.5 Å of the chosen O, and were followed wherever they relaxed to. No dispersion correction was added, which would lower a molecule's energy in the film. Its turning and rattling are treated as harmonic vibrations, which is crude in a wide void. A hop moves the defect by over 1.5 Å, or changes which anions are bonded to each other. It keeps its charge all the way, and in r²SCAN has a barrier back of at least 0.15 eV. Ways on which the charge leaves for a band weren't aimed at, and don't count. A hop may only cross the void that it's in, and leaving that can take several times as much, so the lowest doesn't show how mobile it is. It starts beside its cell's widest void, so the barriers to leaving that are probably higher than those between narrower places. A hop's barrier is r²SCAN's highest saddle over the start, with no zero-point energy or correction for images. Where it has several, those within 0.1 eV of that one were tested too, and some lower ones, as where its prefactor is large. Its rate adds the waiting time over any of them that lengthens the wait by a quarter or more in some method. An untested one may still be the slowest. A rate is along that one way, and counts no time in any minimum but the start. A hop's end may fall further. A single hop may be undone, so these aren't the activation energies of diffusion. Climbing-image nudged elastic bands (NEBs) ran towards the likeliest neighbouring minima. A saddle was sought at each hump, and any that converged was relaxed down both sides, until saddles, or NEBs with no hump, joined the two ends, or a few rounds had run. The lowest hops found are given, with each sort of end in turn. Rates are from harmonic transition-state theory with quantum modes and no thermal expansion, times Skodje and Truhlar's tunnelling factor for a parabolic barrier. A prefactor is one saddle's rate divided by exp(−barrier/kT), so it includes the zero-point energy, which the barrier leaves out. Every method's rate has r²SCAN's prefactor, in which any other mode within 15 cm⁻¹ of zero counts as 15. The modes are the whole cell's, at the lower cutoff. Structures and charges are r²SCAN's. A way that was still unjoined after a few rounds of NEBs was dropped, unless those put it under every joined hop, in which case more were run. In, Ga and Zn count as bonded to O, F or N within 2.65, 2.35 and 2.5 Å, and to Cl within 0.35 more. Two anions are bonded within 2.1 Å, or 2.3 with Cl. A metal's count of O leaves out an added O₂. Its bond to O is broken or made if it passes that length by 0.15 Å on both sides.", "film's_making": "The film is modelled by 8 cubic, periodic and stoichiometric cells of 168 atoms, with no surface and no hydrogen of their own. A learned potential cooled each from a melt, at 10 K/ps from 1,900 to 700 K, in a swollen box that it then released, which left it less dense, with wider voids. r²SCAN relaxed the cells to zero pressure, though a cube keeps a shear stress of about 1 GPa, and aged them: it put a vacancy (neutral, and +2) or a proton at each O, or a hydride beside each metal atom, relaxed, undid that and relaxed again, and kept any form that was over 0.04 eV lower with no O–O or metal–metal bond. A wider search can still find lower ones. A sputtered or ALD film isn't made so, and its structure may differ.", "known_errors": "At 14 sites of seven such defects in two compositions, r²SCAN's search was repeated with about twice the starts and paths. Two, of F and Cl in an O's place, found lower starts and hadn't ended. Of the others' 14 lowest barriers, eight stayed within 0.05 eV, and six fell, by 3 to 23%, so a lower hop is often missed. Converged again in cells four times as large, in r²SCAN at the lower cutoff, 13 barriers moved by 0.06 eV (root mean square; 4% of their mean), and one of them by about 20%. Another, which moves 26 atoms, didn't converge there. At the same structures, 94 r²SCAN barriers, none of them O₂'s, differed in VASP by 0.05 eV (root mean square; 4% of their mean), and the oxide ion's by 9%. Against the RPA at the same structures, 131 barriers of F, Cl, N₂ and the oxide ion differed by 8% in r²SCAN, 4% in HSE06, 5% in DD-PBE0 and 14% in HISS (root mean squares, over their mean of 1.3 eV). These defects' prefactors weren't tested, and nor was the harmonic approximation.", "lab_check": "We know of no measured barrier or rate that is surely this defect's, so these values are unchecked.", "cell": {"atoms": "In24 Ga24 Zn24 O96", "side_Å": 13.5, "film's_density_g/cm³": 5.24}, "site": "cell 4, site 130, an O that was chosen beside its cell's widest void", "charges": [{"charge": "0", "start": {"it_is": "an N₂ molecule", "bonds": ["N–N at 1.093 Å"], "its_anions": [{"atom": "N", "its_metals_(and_how_many_O_each_has)": "none", "Bader_charge_e": 0.05}, {"atom": "N", "its_metals_(and_how_many_O_each_has)": "Zn at 2.41 Å (3 O)", "Bader_charge_e": -0.06}]}, "search": "12 relaxations at neighbouring places, 3 NEBs and 3 saddles, some of which may be the same", "hops": [{"hop": "N₂ moves to another place", "its_move_Å": 4.27, "saddles_on_the_way": 1, "film's_change": {"furthest_move": "N by 4.92 Å", "move_over_0.5_Å": "2 N"}, "saddle": {"its_unstable_mode_moves_most": "N", "bonds": ["N–N at 1.093 Å"], "its_anions": [{"atom": "N", "its_metals_(and_how_many_O_each_has)": "none", "Bader_charge_e": -0.06}, {"atom": "N", "its_metals_(and_how_many_O_each_has)": "none", "Bader_charge_e": 0.03}], "atoms_within_3.5_Å_of_the_moving_N_xyz": "N 0.00 0.00 0.00; N 0.38 -0.55 -0.86; O 2.13 1.84 -0.15; O -2.30 0.12 -1.70; Zn 0.66 2.56 -1.20; O 0.48 -2.97 0.28; Zn 3.38 0.53 0.24; O 3.13 -1.33 0.58; Zn 0.22 -3.04 -1.61", "imaginary_wavenumber_cm⁻¹": 58}, "end": {"it_is": "an N₂ molecule", "bonds": ["N–N at 1.094 Å"], "its_anions": [{"atom": "N", "its_metals_(and_how_many_O_each_has)": "none", "Bader_charge_e": -0.02}, {"atom": "N", "its_metals_(and_how_many_O_each_has)": "none", "Bader_charge_e": -0.02}]}, "end_over_the_start_eV": {"r²SCAN": 0.2, "HSE06": 0.17, "DD-PBE0": 0.17, "HISS": 0.17}, "barrier_eV": {"r²SCAN": 0.39, "HSE06": 0.41, "DD-PBE0": 0.39, "HISS": 0.37, "HSE06, relaxed": 0.41}, "barrier's_range_across_methods": {"eV": 0.04, "percent_of_their_mean": 10}, "zero-point_change_eV": 0.01, "rates": {"100 °C": {"prefactor_THz": 0.66, "log10_of_the_rate_per_second": {"r²SCAN": 6.6, "HSE06": 6.3, "DD-PBE0": 6.5, "HISS": 6.8, "HSE06, relaxed": 6.2}, "range_in_decades": 0.5}, "250 °C": {"prefactor_THz": 0.7, "log10_of_the_rate_per_second": {"r²SCAN": 8.1, "HSE06": 7.9, "DD-PBE0": 8.1, "HISS": 8.3, "HSE06, relaxed": 7.9}, "range_in_decades": 0.4}, "400 °C": {"prefactor_THz": 0.72, "log10_of_the_rate_per_second": {"r²SCAN": 9.0, "HSE06": 8.8, "DD-PBE0": 8.9, "HISS": 9.1, "HSE06, relaxed": 8.8}, "range_in_decades": 0.3}}, "notes": ["At the end, relaxing in HSE06 led to another structure, with a move of 1.1 Å, so that has no value."]}], "barriers_of_the_other_hops_that_were_found,_in_r²SCAN_at_the_lower_cutoff_eV": [1.89]}], "note_on_the_runs": "A run of rough relaxations has up to four, with the time of all and the steps of the longest.", "run_times": ["rough r²SCAN relaxations of a search, in our DFT code, 3 runs (170 atoms): 820 to 1,460 s each on 4 vCPUs (AMD EPYC, Intel Xeon).", "rough r²SCAN bands, with their saddles and descents, in our DFT code, 3 runs (170 atoms): 1,770 to 1,980 s each on 4 vCPUs (AMD EPYC).", "r²SCAN saddle search and single point, in our DFT code (170 atoms): 891 s on 8 vCPUs (Intel Xeon).", "single points in HSE06, DD-PBE0, HISS, with the search for lower states, in our DFT code, 2 runs (170 atoms): 48 to 68 s each on one H100.", "HSE06 saddle search and single point, in our DFT code (170 atoms): 44 s on one H100.", "r²SCAN relaxation and single point, in our DFT code (170 atoms): 599 s on 8 vCPUs (Intel Xeon).", "HSE06 relaxation and single point, in our DFT code (170 atoms): 36 s on one H100.", "the whole cell's rough r²SCAN force constants, by finite differences, in our DFT code, 2 runs (170 atoms): 224 to 281 s each on one H100."]}